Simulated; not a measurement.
{"material": "C2/m Lu₂Si₂O₇(010) on Pnma SnSe(100)", "family": "junctions of semiconductors and insulators", "design": {"substrate": "SnSe", "film": "Lu2Si2O7", "fit": 1}, "method": "One abrupt interface between two stoichiometric slabs in vacuum, at 0 K, with the film strained to the substrate. Indices are on the axes of each space group's standard setting. Each crystal was relaxed beforehand in r²SCAN+rVV10 in VASP. The learned potential PET-MAD ranked its faces and endings, and with D3 chose the arrangement, and but for magnetic metals and some other magnets set the film's thinning and inner displacements and each slab's far face, which DFT holds as they are. r²SCAN+rVV10 in our DFT code (PAW, 480 eV, dipole correction) relaxed up to 6 Å on each side of the interface, and the same atoms of each slab alone, for up to three pairs of endings. The values are those of the pair with the highest work of separation less the cost of its two cuts, which is the potential's less what the bare slabs gain in DFT. Band edges are those of the unstrained bulk crystals in HSE06, plus any spin–orbit shift from r²SCAN in VASP, lined up by the atoms' potentials in each slab's middle, and followed to the interface along any field there.", "check_against_measurements": {"summary": "The valence offsets were compared with published measurements on 103 pairs, whatever face was measured, and the conduction offsets on 40, many of them derived from measured gaps. They were 0.91 and 0.93 eV off (root mean square). Half of the valence offsets were within 0.38 eV, but 19 missed by over 1 eV, and the worst by 3.9 eV. Sorted afterwards, those with a face that is said to be made neutral by a partly filled plane, or with a warning of a field, did no better than predicting no change, and those with a gap of over 6 eV were about 1.2 eV off. The work and the dipole are unchecked. About a fifth of the library was added after this comparison: most of its magnets, ordered alloys and semimetals, every crystal of over 24 atoms, and those with Pr, Nd or a noble gas.", "properties": {"valence offset": {"bar": "missed, with a mean error in a change of 0.92 eV, against a bar of 0.35 and 1.76 for predicting no change", "least_change_taken_as_resolved": "0.95 eV"}, "conduction offset": {"bar": "missed, with a mean error in a change of 0.70 eV, against a bar of 0.35 and 1.42 for predicting no change", "least_change_taken_as_resolved": "0.95 eV"}}}, "known_limit": "Where our DFT code holds a lanthanide's 4f shell in the core, it uses pslibrary's PAW files with an added f projector. That projector was set by agreement with VASP, so a repeat in VASP isn't wholly independent.", "warnings": ["The 4f electrons of Lu are held in the core, as for a trivalent atom, by pslibrary's PAW files with an added f projector that was set by agreement with VASP.", "Nothing tests how far the two crystals would react in time, or whether this interface could be grown. Other faces, endings or oxygen contents can give very different values."], "substrate": {"formula": "SnSe", "space_group": "Pnma", "lattice_lengths_A": [11.486, 4.112, 4.608], "face": "(100)", "cells_in_the_ending": 1, "outer_planes_before_relaxing": "Sn, Se at 0.3 Å, Se at 2.7 Å", "on_the_relaxed_bare_face": "each element's outermost atom lies at a depth of 0.0 Å for Sn and 0.3 Å for Se", "hse06_gap_eV": 0.98, "r2scan_rvv10_gap_without_spin_orbit_coupling_eV": 0.84, "spin_orbit_coupling_included": true, "bare_ionisation_energy_eV": 4.73, "bare_electron_affinity_eV": 3.75}, "film": {"formula": "Lu2Si2O7", "space_group": "C2/m", "lattice_lengths_A": [6.701, 8.735, 4.699], "face": "(010)", "cells_in_the_ending": 1, "outer_planes_before_relaxing": "Lu, O₂ at 0.3 Å, Si₂O₃ at 1.7 Å", "on_the_relaxed_bare_face": "each element's outermost atom lies at a depth of 0.0 Å for Lu, 0.0 Å for O and 1.3 Å for Si", "note": "The lattice lengths are the unstrained crystal's, and the bare levels the strained film's.", "hse06_gap_eV": 6.72, "r2scan_rvv10_gap_without_spin_orbit_coupling_eV": 5.47, "spin_orbit_coupling_included": true, "bare_ionisation_energy_eV": 6.72, "bare_electron_affinity_eV": -0.0}, "fit": "3 cells of Lu₂Si₂O₇(010) on 5 of SnSe(100), with [001] along [001], in 94.7 Å² and 245 atoms; the film is strained by +4.8% and −2.1% in the plane and −0.5% along its normal", "values": {"valence_offset_eV": -3.14, "conduction_offset_eV": 2.6, "work_of_separation_J_per_m2": 0.7, "shortest_distance_across_A": 2.21, "interface_dipole_eV": -1.15, "alignment": "straddling (type I), with the lower conduction edge in SnSe and the higher valence edge in SnSe"}, "standard_errors": {}, "definitions": {"valence_offset_eV": "The film's valence edge less the substrate's.", "conduction_offset_eV": "The film's conduction edge less the substrate's.", "work_of_separation_J_per_m2": "The energy to part the interface into two relaxed slabs, with the film still strained.", "shortest_distance_across_A": "The shortest distance between an atom of the substrate and one of the film.", "interface_dipole_eV": "How far joining raises the film's levels against the substrate's, from where a common vacuum level puts them."}, "search": ["the learned potential PET-MAD, with D3's dispersion, relaxed 32 placings, and has a work of separation of 0.71 J/m² for this one", "SnSe ends, before relaxing and in one cell of its face, in Sn, Se at 0.3 Å, Se at 2.7 Å", "Lu₂Si₂O₇ ends, before relaxing and in one cell of its face, in Lu, O₂ at 0.3 Å, Si₂O₃ at 1.7 Å"], "other_endings": [], "bonding": "shortest distance across 2.21 Å (O–Sn, the film's atom first); contacts within 1.17 times their covalent radii and 0.7 Å of both atoms' shortest: O–Sn 2.1 per nm² at 2.21–2.29 Å, Lu–Se 3.2 per nm² at 2.81–2.97 Å, Lu–Sn 2.1 per nm² at 3.10–3.11 Å", "structure": {"cell_A": [[0.0, 4.608, 0.0], [-20.561, 0.0, 0.0], [0.0, 0.0, 57.6]], "symbols": "Sn Se Se Sn Sn Se Se Sn Sn Se Se Sn Sn Se Se Sn Sn Se Se Sn Sn Se Se Sn Sn Se Se Sn Sn Se Se Sn Sn Se Se Sn Sn Se Se Sn Sn Se Se Sn Sn Se Se Sn Sn Se Se Sn Sn Se Se Sn Sn Se Se Sn Sn Se Se Sn Sn Se Se Sn Sn Se Se Sn Sn Se Se Sn Sn Se Se Sn Lu O O Si Si O O O O O Lu Lu O O Si Si O O O O O Lu Lu O O Si Si O O O O O Lu Lu O O Si Si O O O O O Lu Lu O O Si Si O O O O O Lu Lu O O Si Si O O O O O Lu Lu O O Si Si O O O O O Lu Lu O O Si Si O O O O O Lu Lu O O Si Si O O O O O Lu Lu O O Si Si O O O O O Lu Lu O O Si Si O O O O O Lu Lu O O Si Si O O O O O Lu Lu O O Si Si O O O O O Lu Lu O O Si Si O O O O O Lu Lu O O Si Si O O O O O Lu", "substrate_atoms": 80, "positions_from_the_learned_potential_A": [[-13.38, 4.13, 7.19], [-15.44, 2.27, 7.49], [-13.38, 4.58, 9.89], [-15.44, 1.81, 10.19], [-13.36, 2.87, 12.95], [-15.42, 0.09, 13.29], [-13.36, 2.39, 15.68], [-15.42, 0.56, 16.01], [-13.36, 4.04, 18.7], [-15.42, 2.22, 19.03], [-13.36, 4.52, 21.42], [-15.42, 1.74, 21.76], [-13.11, 2.74, 24.77], [-15.38, 4.54, 24.7], [-13.47, 2.22, 27.6], [-15.64, 0.13, 27.24], [-9.27, 4.13, 7.19], [-11.32, 2.27, 7.49], [-9.27, 4.58, 9.89], [-11.33, 1.81, 10.19], [-9.25, 2.87, 12.95], [-11.31, 0.09, 13.29], [-9.25, 2.39, 15.68], [-11.31, 0.56, 16.01], [-9.25, 4.04, 18.7], [-11.31, 2.22, 19.03], [-9.25, 4.52, 21.42], [-11.31, 1.74, 21.76], [-9.25, 3.06, 24.76], [-11.32, 0.11, 25.05], [-9.05, 2.69, 27.48], [-11.52, 0.28, 28.63], [-5.16, 4.13, 7.19], [-7.21, 2.27, 7.49], [-5.16, 4.58, 9.89], [-7.21, 1.81, 10.19], [-5.14, 2.87, 12.95], [-7.2, 0.09, 13.29], [-5.14, 2.39, 15.68], [-7.2, 0.56, 16.01], [-5.14, 4.04, 18.7], [-7.2, 2.22, 19.03], [-5.14, 4.52, 21.42], [-7.2, 1.74, 21.76], [-5.09, 2.99, 24.4], [-7.1, 0.28, 24.81], [-4.93, 2.6, 27.11], [-6.99, 0.96, 27.41], [-1.04, 4.13, 7.19], [-3.1, 2.27, 7.49], [-1.05, 4.58, 9.89], [-3.1, 1.81, 10.19], [-1.03, 2.87, 12.95], [-3.08, 0.09, 13.29], [-1.03, 2.39, 15.68], [-3.08, 0.56, 16.01], [-1.03, 4.04, 18.7], [-3.08, 2.22, 19.03], [-1.03, 4.52, 21.42], [-3.08, 1.74, 21.76], [-0.94, 3.03, 24.26], [-3.01, 0.2, 24.63], [-0.98, 2.4, 27.22], [-3.12, 0.5, 27.36], [-17.49, 4.13, 7.19], [-19.55, 2.27, 7.49], [-17.49, 4.58, 9.89], [-19.55, 1.81, 10.19], [-17.48, 2.87, 12.95], [-19.53, 0.09, 13.29], [-17.48, 2.39, 15.68], [-19.53, 0.56, 16.01], [-17.48, 4.04, 18.7], [-19.53, 2.22, 19.03], [-17.48, 4.52, 21.42], [-19.53, 1.74, 21.76], [-17.56, 2.77, 24.41], [-19.48, 0.1, 24.79], [-17.47, 2.31, 27.12], [-19.53, 0.59, 27.82], [-14.91, 1.2, 50.41], [-16.46, 2.73, 50.41], [-13.37, 4.28, 50.41], [-12.95, 3.49, 49.07], [-16.88, 3.52, 49.07], [-18.34, 4.27, 49.09], [-14.03, 2.26, 48.88], [-15.8, 0.15, 48.88], [-13.06, 4.4, 47.71], [-16.77, 2.6, 47.71], [-14.91, 1.2, 47.2], [-18.34, 1.97, 46.34], [-13.29, 1.84, 45.91], [-16.54, 0.56, 45.91], [-16.39, 4.24, 44.58], [-13.43, 2.77, 44.58], [-14.91, 3.51, 44.58], [-17.55, 3.09, 44.58], [-12.28, 3.92, 44.58], [-16.51, 0.55, 43.24], [-13.32, 1.86, 43.24], [-18.34, 1.97, 42.9], [-14.91, 1.2, 41.92], [-16.75, 2.62, 41.58], [-13.08, 4.39, 41.58], [-12.96, 3.47, 40.24], [-16.86, 3.54, 40.24], [-18.34, 4.28, 40.24], [-14.12, 2.32, 40.24], [-15.71, 0.08, 40.24], [-13.08, 4.39, 38.9], [-16.75, 2.62, 38.9], [-14.91, 1.2, 38.56], [-18.34, 1.97, 37.58], [-13.32, 1.85, 37.24], [-16.51, 0.55, 37.24], [-16.39, 4.24, 35.89], [-13.43, 2.77, 35.9], [-14.91, 3.51, 35.9], [-17.55, 3.09, 35.9], [-12.28, 3.92, 35.89], [-16.52, 0.57, 34.57], [-13.29, 1.86, 34.56], [-18.34, 1.98, 34.16], [-14.92, 1.27, 33.25], [-16.73, 2.68, 32.83], [-13.08, 4.46, 32.84], [-12.91, 3.56, 31.51], [-16.84, 3.59, 31.47], [-18.3, 4.35, 31.47], [-14.05, 2.4, 31.55], [-15.72, 0.19, 31.54], [-13.06, 4.52, 30.18], [-16.54, 2.74, 30.15], [-14.95, 1.38, 29.96], [-8.06, 4.27, 50.41], [-9.6, 1.19, 50.41], [-6.52, 2.75, 50.41], [-6.09, 1.95, 49.07], [-10.03, 1.98, 49.07], [-11.49, 2.74, 49.09], [-7.18, 0.72, 48.88], [-8.95, 3.22, 48.88], [-6.21, 2.87, 47.71], [-9.91, 1.07, 47.71], [-8.06, 4.27, 47.2], [-11.49, 0.43, 46.34], [-6.44, 0.3, 45.91], [-9.68, 3.64, 45.91], [-9.54, 2.7, 44.58], [-6.58, 1.23, 44.58], [-8.06, 1.97, 44.58], [-10.69, 1.56, 44.58], [-5.43, 2.38, 44.58], [-9.65, 3.62, 43.24], [-6.47, 0.32, 43.24], [-11.49, 0.43, 42.9], [-8.06, 4.27, 41.92], [-9.89, 1.09, 41.58], [-6.23, 2.85, 41.58], [-6.11, 1.94, 40.24], [-10.01, 2.0, 40.24], [-11.49, 2.74, 40.24], [-7.27, 0.79, 40.24], [-8.85, 3.15, 40.24], [-6.22, 2.85, 38.9], [-9.9, 1.09, 38.9], [-8.06, 4.27, 38.56], [-11.49, 0.43, 37.58], [-6.47, 0.32, 37.24], [-9.65, 3.62, 37.24], [-9.54, 2.7, 35.89], [-6.58, 1.23, 35.9], [-8.06, 1.97, 35.9], [-10.69, 1.56, 35.9], [-5.43, 2.38, 35.89], [-9.68, 3.61, 34.56], [-6.46, 0.29, 34.56], [-11.48, 0.43, 34.2], [-8.05, 4.19, 33.22], [-9.9, 1.01, 32.82], [-6.25, 2.79, 32.8], [-6.13, 1.87, 31.44], [-10.08, 1.9, 31.48], [-11.49, 2.74, 31.51], [-7.24, 0.66, 31.5], [-8.94, 3.06, 31.5], [-6.43, 2.71, 30.1], [-9.97, 0.94, 30.16], [-8.02, 4.07, 29.9], [-1.21, 2.74, 50.41], [-2.75, 4.26, 50.41], [-20.22, 1.21, 50.41], [-19.8, 0.42, 49.07], [-3.17, 0.45, 49.07], [-4.63, 1.2, 49.09], [-0.32, 3.79, 48.88], [-2.09, 1.68, 48.88], [-19.91, 1.33, 47.71], [-3.06, 4.14, 47.71], [-1.21, 2.74, 47.2], [-4.63, 3.51, 46.34], [-20.15, 3.37, 45.91], [-2.83, 2.1, 45.91], [-2.68, 1.17, 44.58], [-20.29, 4.31, 44.58], [-1.2, 0.44, 44.58], [-3.84, 0.02, 44.58], [-19.13, 0.85, 44.58], [-2.8, 2.08, 43.24], [-20.18, 3.39, 43.24], [-4.63, 3.51, 42.9], [-1.2, 2.74, 41.92], [-3.04, 4.16, 41.58], [-19.93, 1.32, 41.58], [-19.82, 0.4, 40.24], [-3.15, 0.47, 40.24], [-4.63, 1.2, 40.24], [-0.41, 3.86, 40.24], [-2.0, 1.61, 40.24], [-19.93, 1.32, 38.9], [-3.04, 4.16, 38.9], [-1.21, 2.74, 38.56], [-4.63, 3.5, 37.58], [-20.18, 3.39, 37.24], [-2.8, 2.09, 37.24], [-2.68, 1.17, 35.89], [-20.29, 4.31, 35.9], [-1.2, 0.44, 35.9], [-3.84, 0.02, 35.9], [-19.13, 0.85, 35.89], [-2.82, 2.1, 34.57], [-20.15, 3.39, 34.56], [-4.65, 3.5, 34.15], [-1.21, 2.76, 33.25], [-3.03, 4.14, 32.81], [-19.93, 1.37, 32.78], [-19.78, 0.44, 31.45], [-3.17, 0.45, 31.46], [-4.65, 1.14, 31.47], [-0.3, 3.83, 31.54], [-2.08, 1.68, 31.56], [-20.1, 1.26, 30.07], [-2.8, 4.25, 30.11], [-1.24, 2.77, 29.99]], "relaxed_positions_A": [[-13.38, 4.13, 7.19], [-15.44, 2.27, 7.49], [-13.38, 4.58, 9.89], [-15.44, 1.81, 10.19], [-13.36, 2.87, 12.95], [-15.42, 0.09, 13.29], [-13.36, 2.39, 15.68], [-15.42, 0.56, 16.01], [-13.36, 4.04, 18.7], [-15.42, 2.22, 19.03], [-13.36, 4.52, 21.42], [-15.42, 1.74, 21.76], [-13.1, 2.69, 24.8], [-15.36, 4.51, 24.72], [-13.43, 2.22, 27.64], [-15.7, -0.01, 27.27], [-9.27, 4.13, 7.19], [-11.32, 2.27, 7.49], [-9.27, 4.58, 9.89], [-11.33, 1.81, 10.19], [-9.25, 2.87, 12.95], [-11.31, 0.09, 13.29], [-9.25, 2.39, 15.68], [-11.31, 0.56, 16.01], [-9.25, 4.04, 18.7], [-11.31, 2.22, 19.03], [-9.25, 4.52, 21.42], [-11.31, 1.74, 21.76], [-9.24, 3.06, 24.77], [-11.33, 0.1, 24.99], [-9.07, 2.69, 27.49], [-11.53, 0.26, 28.63], [-5.16, 4.13, 7.19], [-7.21, 2.27, 7.49], [-5.16, 4.58, 9.89], [-7.21, 1.81, 10.19], [-5.14, 2.87, 12.95], [-7.2, 0.09, 13.29], [-5.14, 2.39, 15.68], [-7.2, 0.56, 16.01], [-5.14, 4.04, 18.7], [-7.2, 2.22, 19.03], [-5.14, 4.52, 21.42], [-7.2, 1.74, 21.76], [-5.1, 3.02, 24.37], [-7.12, 0.29, 24.82], [-4.93, 2.61, 27.09], [-7.0, 0.99, 27.41], [-1.04, 4.13, 7.19], [-3.1, 2.27, 7.49], [-1.05, 4.58, 9.89], [-3.1, 1.81, 10.19], [-1.03, 2.87, 12.95], [-3.08, 0.09, 13.29], [-1.03, 2.39, 15.68], [-3.08, 0.56, 16.01], [-1.03, 4.04, 18.7], [-3.08, 2.22, 19.03], [-1.03, 4.52, 21.42], [-3.08, 1.74, 21.76], [-0.93, 3.04, 24.25], [-3.0, 0.2, 24.63], [-0.97, 2.4, 27.21], [-3.13, 0.51, 27.36], [-17.49, 4.13, 7.19], [-19.55, 2.27, 7.49], [-17.49, 4.58, 9.89], [-19.55, 1.81, 10.19], [-17.48, 2.87, 12.95], [-19.53, 0.09, 13.29], [-17.48, 2.39, 15.68], [-19.53, 0.56, 16.01], [-17.48, 4.04, 18.7], [-19.53, 2.22, 19.03], [-17.48, 4.52, 21.42], [-19.53, 1.74, 21.76], [-17.56, 2.79, 24.36], [-19.48, 0.1, 24.81], [-17.44, 2.27, 27.06], [-19.54, 0.59, 27.83], [-14.92, 1.2, 50.34], [-16.46, 2.72, 50.34], [-13.37, 4.28, 50.34], [-12.95, 3.48, 49.0], [-16.88, 3.51, 49.0], [-18.34, 4.27, 49.02], [-14.03, 2.25, 48.81], [-15.8, 0.14, 48.82], [-13.06, 4.4, 47.64], [-16.77, 2.6, 47.64], [-14.92, 1.2, 47.14], [-18.34, 1.97, 46.27], [-13.3, 1.83, 45.84], [-16.54, 0.56, 45.84], [-16.4, 4.24, 44.52], [-13.44, 2.77, 44.52], [-14.92, 3.5, 44.52], [-17.55, 3.09, 44.52], [-12.28, 3.91, 44.52], [-16.51, 0.54, 43.18], [-13.33, 1.85, 43.17], [-18.34, 1.96, 42.83], [-14.92, 1.2, 41.86], [-16.75, 2.62, 41.51], [-13.08, 4.38, 41.51], [-12.97, 3.47, 40.17], [-16.86, 3.53, 40.17], [-18.34, 4.27, 40.17], [-14.12, 2.32, 40.17], [-15.71, 0.07, 40.17], [-13.08, 4.38, 38.83], [-16.75, 2.62, 38.83], [-14.92, 1.2, 38.49], [-18.34, 1.96, 37.51], [-13.33, 1.85, 37.17], [-16.51, 0.54, 37.17], [-16.4, 4.24, 35.83], [-13.44, 2.77, 35.83], [-14.92, 3.5, 35.83], [-17.55, 3.09, 35.83], [-12.28, 3.91, 35.83], [-16.52, 0.58, 34.51], [-13.29, 1.84, 34.5], [-18.34, 1.97, 34.12], [-14.92, 1.27, 33.21], [-16.73, 2.67, 32.81], [-13.09, 4.46, 32.83], [-12.92, 3.55, 31.5], [-16.84, 3.59, 31.45], [-18.3, 4.35, 31.44], [-14.06, 2.39, 31.53], [-15.72, 0.19, 31.52], [-13.07, 4.53, 30.18], [-16.52, 2.72, 30.14], [-14.94, 1.37, 29.95], [-8.06, 4.27, 50.34], [-9.61, 1.19, 50.34], [-6.52, 2.74, 50.34], [-6.1, 1.95, 49.0], [-10.03, 1.98, 49.0], [-11.49, 2.73, 49.02], [-7.18, 0.72, 48.81], [-8.95, 3.21, 48.82], [-6.21, 2.86, 47.64], [-9.92, 1.06, 47.64], [-8.06, 4.27, 47.14], [-11.49, 0.43, 46.27], [-6.44, 0.3, 45.84], [-9.69, 3.63, 45.84], [-9.54, 2.7, 44.52], [-6.58, 1.23, 44.52], [-8.06, 1.97, 44.52], [-10.7, 1.55, 44.52], [-5.43, 2.38, 44.52], [-9.66, 3.62, 43.18], [-6.47, 0.32, 43.17], [-11.49, 0.43, 42.83], [-8.06, 4.27, 41.86], [-9.9, 1.08, 41.51], [-6.23, 2.85, 41.51], [-6.12, 1.93, 40.17], [-10.01, 2.0, 40.17], [-11.49, 2.74, 40.17], [-7.27, 0.78, 40.17], [-8.86, 3.15, 40.17], [-6.23, 2.85, 38.83], [-9.9, 1.08, 38.83], [-8.06, 4.27, 38.49], [-11.49, 0.43, 37.51], [-6.47, 0.31, 37.17], [-9.66, 3.62, 37.17], [-9.54, 2.7, 35.83], [-6.58, 1.23, 35.83], [-8.06, 1.97, 35.83], [-10.7, 1.55, 35.83], [-5.43, 2.38, 35.83], [-9.69, 3.62, 34.5], [-6.46, 0.27, 34.5], [-11.48, 0.43, 34.16], [-8.06, 4.19, 33.18], [-9.89, 1.0, 32.81], [-6.26, 2.8, 32.79], [-6.14, 1.86, 31.43], [-10.07, 1.9, 31.47], [-11.49, 2.74, 31.5], [-7.25, 0.65, 31.49], [-8.93, 3.06, 31.49], [-6.47, 2.72, 30.1], [-9.96, 0.93, 30.15], [-8.03, 4.07, 29.91], [-1.21, 2.73, 50.34], [-2.75, 4.26, 50.34], [-20.23, 1.21, 50.34], [-19.8, 0.41, 49.0], [-3.18, 0.44, 49.0], [-4.64, 1.2, 49.02], [-0.33, 3.79, 48.81], [-2.1, 1.68, 48.82], [-19.92, 1.33, 47.64], [-3.06, 4.14, 47.64], [-1.21, 2.73, 47.14], [-4.64, 3.5, 46.27], [-20.15, 3.37, 45.84], [-2.83, 2.1, 45.84], [-2.69, 1.16, 44.52], [-20.29, 4.3, 44.52], [-1.21, 0.43, 44.52], [-3.84, 0.02, 44.52], [-19.14, 0.84, 44.52], [-2.8, 2.08, 43.18], [-20.18, 3.39, 43.17], [-4.64, 3.5, 42.83], [-1.21, 2.73, 41.86], [-3.04, 4.15, 41.51], [-19.94, 1.31, 41.51], [-19.82, 0.4, 40.17], [-3.16, 0.46, 40.17], [-4.64, 1.2, 40.17], [-0.42, 3.86, 40.17], [-2.0, 1.61, 40.17], [-19.94, 1.31, 38.83], [-3.05, 4.16, 38.83], [-1.21, 2.73, 38.49], [-4.64, 3.5, 37.51], [-20.18, 3.39, 37.17], [-2.8, 2.08, 37.17], [-2.69, 1.16, 35.83], [-20.29, 4.3, 35.83], [-1.21, 0.43, 35.83], [-3.84, 0.02, 35.83], [-19.14, 0.84, 35.83], [-2.83, 2.11, 34.51], [-20.15, 3.37, 34.5], [-4.65, 3.5, 34.12], [-1.21, 2.76, 33.22], [-3.02, 4.14, 32.8], [-19.94, 1.37, 32.76], [-19.79, 0.43, 31.44], [-3.17, 0.45, 31.45], [-4.66, 1.13, 31.46], [-0.31, 3.81, 31.53], [-2.09, 1.68, 31.55], [-20.13, 1.26, 30.07], [-2.79, 4.23, 30.11], [-1.24, 2.77, 29.99]], "largest_force_eV_per_A": 0.032}, "notes_on_the_results": {"warnings": ["In the slab of Lu₂Si₂O₇, the elements' potentials have shifted from the bulk's by amounts that differ by 0.26 eV, and their mean places its edges."]}, "run_times": ["structure search with the learned potential PET-MAD and D3 (245 atoms): 668 s on 16 vCPUs (AMD EPYC).", "r²SCAN+rVV10 potentials and edges of a bulk crystal in our DFT code (8 atoms): 18 s on 16 vCPUs (AMD EPYC).", "HSE06 band edges of a bulk crystal in our DFT code (8 atoms): 15 s on 16 vCPUs (AMD EPYC).", "r²SCAN+rVV10 potentials and edges of a bulk crystal in our DFT code (11 atoms): 4 s on 16 vCPUs (AMD EPYC).", "HSE06 band edges of a bulk crystal in our DFT code (11 atoms): 17 s on 16 vCPUs (AMD EPYC).", "r²SCAN+rVV10 relaxation of a slab in our DFT code (245 atoms): 4,095 s on 60 vCPUs (AMD EPYC).", "r²SCAN+rVV10 single point of a slab in our DFT code (245 atoms): 2,476 s on 60 vCPUs (Intel Xeon).", "r²SCAN+rVV10 relaxation of a slab in our DFT code (80 atoms): 61 s on 16 vCPUs (AMD EPYC).", "r²SCAN+rVV10 single point of a slab in our DFT code (80 atoms): 50 s on 16 vCPUs (AMD EPYC).", "r²SCAN+rVV10 relaxation of a slab in our DFT code (165 atoms): 2,177 s on 16 vCPUs (Intel Xeon).", "r²SCAN+rVV10 single point of a slab in our DFT code (165 atoms): 814 s on 16 vCPUs (Intel Xeon)."]}